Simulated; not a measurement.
{"formula": "BeS", "space_group": "R3m", "property": "dielectric response", "method": {"name": "r²SCAN perturbation theory, at 0 K", "program": "dft", "known_error": "In our tests against measurements, in r²SCAN, electronic permittivities of main-group and closed-shell compounds were typically 4% too high (65 crystals), and static ones under 20 were 4% off (85, mostly measured at room temperature)."}, "notes": ["The indices and the reflectance, at normal incidence, hold well below the gap and above the vibrations, and the polarisability is by Clausius and Mossotti's relation. A single permittivity is a mean over directions, and the single index and the reflectance follow from the mean electronic permittivity. The principal indices are listed lowest first, and the birefringence is their spread.", "Tensors have x along a and y in the plane of a and b, and a Born tensor is that of the atom at its site's listed position, with a row for each direction of the field. An element's sites are numbered in the structure's order.", "The listed frequencies are harmonic, at Γ and transverse, with each degenerate set given once. Stability away from Γ wasn't calculated.", "The static permittivity is for a cell that keeps its shape, so it leaves out any part from a piezoelectric strain.", "The remaining notes are on the crystal's structure and ground state.", "The gap in r²SCAN is typically 20 to 30% too narrow, by our tests."], "values": {"static_permittivity": 7.06, "electronic_permittivity": 4.94, "ionic_permittivity": 2.11, "refractive_index": 2.22, "principal_refractive_indices": [2.222, 2.222, 2.225], "birefringence": 0.003, "reflectance_below_the_gap": 0.144, "electronic_polarisability_Å3_per_formula_unit": 3.91, "static_permittivity_tensor": [[7.04, 0, 0], [0, 7.04, 0], [0, 0, 7.09]], "electronic_permittivity_tensor": [[4.94, 0, 0], [0, 4.94, 0], [0, 0, 4.95]], "born_charges_e": [{"site": "Be1", "mean": 1.67}, {"site": "Be2", "mean": 1.65, "tensor": [[1.63, 0, 0], [0, 1.63, 0], [0, 0, 1.69]]}, {"site": "Be3", "mean": 1.65, "tensor": [[1.63, 0, 0], [0, 1.63, 0], [0, 0, 1.69]]}, {"site": "Be4", "mean": 1.67}, {"site": "Be5", "mean": 1.67}, {"site": "Be6", "mean": 1.67}, {"site": "Be7", "mean": 1.67}, {"site": "Be8", "mean": 1.67}, {"site": "Be9", "mean": 1.65, "tensor": [[1.65, 0, 0], [0, 1.65, 0], [0, 0, 1.66]]}, {"site": "Be10", "mean": 1.67}, {"site": "Be11", "mean": 1.67}, {"site": "Be12", "mean": 1.67}, {"site": "Be13", "mean": 1.67}, {"site": "Be14", "mean": 1.67}, {"site": "Be15", "mean": 1.65, "tensor": [[1.65, 0, 0], [0, 1.65, 0], [0, 0, 1.66]]}, {"site": "Be16", "mean": 1.67}, {"site": "Be17", "mean": 1.67}, {"site": "Be18", "mean": 1.67}, {"site": "Be19", "mean": 1.67}, {"site": "Be20", "mean": 1.67}, {"site": "S1", "mean": -1.66, "tensor": [[-1.65, 0, 0], [0, -1.65, 0], [0, 0, -1.67]]}, {"site": "S2", "mean": -1.65, "tensor": [[-1.65, 0, 0], [0, -1.65, 0], [0, 0, -1.66]]}, {"site": "S3", "mean": -1.66}, {"site": "S4", "mean": -1.67}, {"site": "S5", "mean": -1.67}, {"site": "S6", "mean": -1.67}, {"site": "S7", "mean": -1.67}, {"site": "S8", "mean": -1.67}, {"site": "S9", "mean": -1.66, "tensor": [[-1.64, 0, 0], [0, -1.64, 0], [0, 0, -1.69]]}, {"site": "S10", "mean": -1.67}, {"site": "S11", "mean": -1.67}, {"site": "S12", "mean": -1.67}, {"site": "S13", "mean": -1.67}, {"site": "S14", "mean": -1.67}, {"site": "S15", "mean": -1.66, "tensor": [[-1.64, 0, 0], [0, -1.64, 0], [0, 0, -1.69]]}, {"site": "S16", "mean": -1.67}, {"site": "S17", "mean": -1.67}, {"site": "S18", "mean": -1.67}, {"site": "S19", "mean": -1.67}, {"site": "S20", "mean": -1.67}], "infrared_active_frequencies_cm-1": [30, 30, 56, 57, 59, 59, 85, 86, 108, 109, 112, 112, 128, 143, 144, 155, 155, 163, 164, 165, 165, 168, 169, 170, 214, 215, 260, 299, 299, 332, 332, 357, 357, 372, 373, 378, 536, 540, 543, 543, 544, 545, 546, 547, 549, 550, 553, 554, 557, 557, 561, 561, 563, 563, 563, 564, 615, 618, 619, 624, 624, 631, 632, 640, 641, 649, 650, 657, 658, 664, 664, 669, 670, 672, 673], "permittivity_that_each_adds": [0.0, 0.0, 0.0, 0.0, 0.0, 0.0, 0.0, 0.0, 0.0, 0.0, 0.0, 0.0, 0.0, 0.0, 0.0, 0.0, 0.0, 0.0, 0.0, 0.0, 0.0, 0.0, 0.0, 0.0, 0.0, 0.0, 0.0, 0.0, 0.0, 0.0, 0.0, 0.0, 0.0, 0.0, 0.0, 0.0, 0.0, 0.0, 0.0, 0.0, 0.0, 0.0, 0.0, 0.0, 0.0, 0.0, 0.0, 0.0, 0.0, 0.0, 0.0, 0.0, 0.71, 0.06, 0.0, 1.33, 0.0, 0.0, 0.0, 0.0, 0.0, 0.0, 0.0, 0.0, 0.0, 0.0, 0.0, 0.0, 0.0, 0.0, 0.0, 0.0, 0.0, 0.0, 0.0], "other_optical_frequencies_cm-1": [128, 259, 543], "highest_polar_longitudinal_frequency_cm-1": 674}, "structure": {"cell": {"a": 3.442, "c": 168.762}, "sites": [["Be", "3a", 0, 0, 0], ["Be", "3a", 0, 0, 0.0334], ["Be", "3a", 0, 0, 0.0668], ["Be", "3a", 0, 0, 0.1168], ["Be", "3a", 0, 0, 0.1668], ["Be", "3a", 0, 0, 0.2167], ["Be", "3a", 0, 0, 0.2667], ["Be", "3a", 0, 0, 0.3167], ["Be", "3a", 0, 0, 0.3834], ["Be", "3a", 0, 0, 0.4335], ["Be", "3a", 0, 0, 0.4834], ["Be", "3a", 0, 0, 0.5334], ["Be", "3a", 0, 0, 0.5834], ["Be", "3a", 0, 0, 0.6334], ["Be", "3a", 0, 0, 0.6834], ["Be", "3a", 0, 0, 0.7501], ["Be", "3a", 0, 0, 0.8001], ["Be", "3a", 0, 0, 0.8501], ["Be", "3a", 0, 0, 0.9001], ["Be", "3a", 0, 0, 0.95], ["S", "3a", 0, 0, 0.0125], ["S", "3a", 0, 0, 0.0459], ["S", "3a", 0, 0, 0.0793], ["S", "3a", 0, 0, 0.1293], ["S", "3a", 0, 0, 0.1793], ["S", "3a", 0, 0, 0.2292], ["S", "3a", 0, 0, 0.2792], ["S", "3a", 0, 0, 0.3292], ["S", "3a", 0, 0, 0.396], ["S", "3a", 0, 0, 0.446], ["S", "3a", 0, 0, 0.4959], ["S", "3a", 0, 0, 0.5459], ["S", "3a", 0, 0, 0.5959], ["S", "3a", 0, 0, 0.6458], ["S", "3a", 0, 0, 0.6959], ["S", "3a", 0, 0, 0.7626], ["S", "3a", 0, 0, 0.8126], ["S", "3a", 0, 0, 0.8626], ["S", "3a", 0, 0, 0.9125], ["S", "3a", 0, 0, 0.9625]], "relaxed_in": "r²SCAN", "starting_structure": "a guess, made by putting other elements into another crystal's structure, and relaxing or resizing it with learned potentials"}, "ground_state": {"method": "r²SCAN", "program": "dft", "energy_above_hull_meV_per_atom": 0, "magnetic_order": "none"}, "notes_on_the_results": {"notes": ["Of the 2.11 that the ions add to the mean permittivity, 1.33 comes from the vibration at 564 cm⁻¹ (kinetic energy 78% Be and 22% S) and 0.71 from that at 563 cm⁻¹ (78% Be and 22% S). The polar vibrations' mean frequency, weighted by what each adds and taken over inverse squares, is 564 cm⁻¹.", "The lowest optical vibration's kinetic energy is 78% S and 22% Be, and the highest one's 78% Be and 22% S."]}, "run_times": {"this_property": ["r²SCAN DFPT Γ-point phonons, permittivity and Born charges with their ground state (40 atoms, 49 k-points, further k-points of its own for the field's response): 3.5 min on 16 vCPUs (AMD EPYC)."]}}